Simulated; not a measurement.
{"reaction": "Co(tmeda)Cl2 + Si2H6 → CoH(tmeda)Cl + SiH3SiH2Cl", "what": "Exchange of ligands in the gas: Cl on Co changes places with H on the Si of Si2H6.", "abbreviations": {"tmeda": "tetramethylethylenediamine, C6H16N2"}, "about": "One reaction of two uncharged molecules in the gas. The first is a precursor for atomic layer or chemical vapour deposition, a fragment of one or the product of its earlier exchanges, and the other a co-reactant, etchant, by-product or radical that it may meet. Such reactions run where doses overlap, and are only analogues of those on a surface. The reaction was listed by rule, so the same pair may react faster in another way, and its molecules may never have been made. Each is taken as a monomer, though some, such as BH3 and many of Al's, dimerise. Formulas show which atoms are joined, and no multiple bonds.", "method": {"program": "PySCF 2.15.1, in Gaussian basis sets with density fitting. Elements beyond Kr have scalar-relativistic core potentials, and lighter ones no relativity.", "search": "The learned potential OrbMol-v2 searched each molecule's shapes, conformers and spins. It sought the path from random guesses with the bonds half made, and by drawing the free molecules together, and followed each saddle down on both sides. Isomers of one complex are taken to interconvert freely.", "structures": "The lowest few forms of each molecule and the lowest path's saddles were relaxed in ωB97X-D3(BJ), in def2-TZVP with def2-SVP on C and H. So were that path's intermediates, and the reactants' complex and the deepest one where the potential binds them by over 34 kJ/mol, in one whole spin. That functional also gave the harmonic vibrations (by finite differences), the dipoles, the Mayer bond orders and the Hirshfeld charges, whose free atoms are spherical, spin-restricted Hartree–Fock ones.", "energies": "Single points on those structures in def2-TZVPD, with no counterpoise correction. ωB97M-V is the main method, and each molecule has the spin that is lowest in it. Open shells are unrestricted, and so is a singlet saddle, pair's complex or molecule with a partly filled d shell, where ωB97X-D3(BJ) finds that lower. Those states were tested for stability only in that functional, from which the others start. The d⁰ molecules of Cr, Ru and Os were tested too, unless a doubt says otherwise, but are taken as open shells only where all four functionals prefer that by 8 kJ/mol or more, since exact exchange favours it. Other singlet molecules are restricted and untested. r²SCAN has no exact exchange, and usually puts barriers too low. Spin–orbit coupling is left out, but for the levels of free O, OH and halogen atoms, which are from separate first-order PBE0 runs in our DFT code.", "thermal_terms": "Ideal gases at 1 bar, of rigid rotors with unscaled harmonic vibrations, each in one conformer. The entropy of modes under about 100 cm⁻¹ is damped by Grimme's formula. All the methods share these terms.", "rates": "Transition-state theory from the free reactants over each saddle, with Eckart's tunnelling. That is in series with their meeting, as hard spheres 5 Å across, and with the products' parting, by detailed balance with such a meeting (or for a single product, with its falling apart at kT/h). They're forward rates, in the limit of high pressure, with any complex in a steady state. An error of 10 kJ/mol changes one eightfold at 300 °C. The shared entropies' error can be tenfold too, and isn't in the spread."}, "known_errors": ["Against measurements on small molecules, ωB97M-V missed three of our five marks. Its reaction enthalpies are off by 7 kJ/mol on average (8%) in 27 cases with no transition metal, which passed, and by 20 (24%) in 14 with one, which missed. Its 16 rates of abstraction are off threefold on average, which passed. Its 12 other rates are off twentyfold, and their changes between like cases by 106%, which missed. The worst are its only two of transition metals: Ti(NMe2)4 with NH3 is ten million times too slow, for no known reason, and Fe(CO)4 with H2, which changes spin, 20,000 times too fast. Its 20 activation energies are off by 7 kJ/mol (42%), which missed. In that order CCSD(T), which lacks that Ti case, is off by 6%, 16%, elevenfold, eightfold and 21%. Four more cases have no calculated rate. Nearly all the rates are of silanes and germanes, and none is of Mo, W, Ru, Rh or Ir, nor of an exchange between centres, a silylation, an addition to an oxo or a transfer of O.", "In 47 random cases with a rate, most of them small, a separate search from other random starts gave one over ten times higher in 1 (2%), by 300,000 times, and over ten times lower in 2.", "DFT refines only the potential's lowest saddle for a stage, unless that fails. "], "molecules": {"Co(tmeda)Cl2": {"spin": "quartet", "reacting_bonds": ["Co–Cl 2.21 Å, order 0.85"], "charges_e": ["Co +0.26"], "dipole_D": 8.75, "symmetry_number": 2}, "Si2H6": {"spin": "singlet", "reacting_bonds": ["Si–H 1.49 Å, order 0.95"], "charges_e": ["Si +0.20"], "dipole_D": 0.0, "symmetry_number": 6}, "CoH(tmeda)Cl": {"spin": "quartet", "reacting_bonds": ["Co–H 1.60 Å, order 0.95"], "charges_e": ["Co +0.17"], "dipole_D": 8.13, "symmetry_number": 1}, "SiH3SiH2Cl": {"spin": "singlet", "reacting_bonds": ["Si–Cl 2.06 Å, order 1.11"], "charges_e": ["Si +0.25"], "dipole_D": 1.44, "symmetry_number": 1}}, "reaction_enthalpy_at_298_K_kJ_mol": {"ωB97M-V": 95.0, "PW6B95-D3(BJ)": 99.5, "PBE0-D3(BJ)": 97.0, "r²SCAN-D4": 94.2, "range": "5.3 kJ/mol, 5% of their mean size", "signs": "agree"}, "of_which_zero_point_kJ_mol": -3.6, "reaction_entropy_at_298_K_J_mol_K": 26.4, "ωB97M-V_reaction_free_energy_at_1_bar_kJ_mol": {"100 °C": 85.0, "200 °C": 82.1, "300 °C": 79.1, "400 °C": 76.0}, "paths": [{"whole_spin": "quartet", "tries": 144, "path": "The lowest found. A lower one may exist.", "stages": [{"saddle_between": "the reactants' complex and the products' complex, by descents on the potential, whose saddle is like this one", "imaginary_mode_cm-1": "143i", "enthalpy_over_the_free_reactants_at_298_K_kJ_mol": {"ωB97M-V": 96.1, "PW6B95-D3(BJ)": 87.6, "PBE0-D3(BJ)": 88.0, "r²SCAN-D4": 89.9, "range": "8.5 kJ/mol, 9% of their mean size", "signs": "agree"}, "of_which_zero_point_kJ_mol": 4.3, "entropy_at_298_K_J_mol_K": -172.8, "parting": ["Co–Cl 2.46 Å, order 0.40", "Si–H 1.69 Å, order 0.47"], "forming": ["Co–H 1.72 Å, order 0.41", "Si–Cl 2.26 Å, order 0.74"], "other_bonds_between_the_two": ["Co–Si 2.96 Å, order 0.17"], "charge_on_the_first_reactants_atoms_e": 0.19, "spin_on_them": 2.91, "structure_Å": "Co 0.00 0.00 0.00; C 1.77 -2.44 0.80; H 0.82 -2.95 0.97; H 2.56 -3.18 0.59; H 2.00 -1.90 1.72; N 1.66 -1.48 -0.31; C 2.95 -0.82 -0.49; H 3.75 -1.55 -0.73; H 2.89 -0.08 -1.30; H 3.22 -0.29 0.43; C 1.25 -2.17 -1.55; H 1.52 -1.53 -2.40; H 1.80 -3.12 -1.67; C -0.25 -2.43 -1.56; H -0.53 -3.03 -0.68; H -0.53 -3.00 -2.46; N -1.00 -1.16 -1.49; C -1.00 -0.47 -2.78; H -1.49 -1.09 -3.56; H 0.02 -0.23 -3.10; H -1.55 0.48 -2.68; C -2.39 -1.41 -1.06; H -2.38 -1.88 -0.07; H -2.92 -2.06 -1.78; H -2.91 -0.45 -0.98; Cl -0.71 -0.77 1.97; Cl -1.31 2.05 -0.34; Si 0.76 2.68 -1.01; H 0.98 1.01 -0.98; H 0.18 4.06 -1.17; H 1.42 2.55 -2.36; Si 2.23 2.76 0.79; H 3.59 2.33 0.35; H 2.34 4.08 1.45; H 1.76 1.76 1.79"}]}], "rates": {"°C": [100, 200, 300, 400], "log10_rate_constant_cm3_per_molecule_and_s": {"ωB97M-V": [-29.0, -26.1, -24.1, -22.8], "PW6B95-D3(BJ)": [-27.8, -25.1, -23.4, -22.1], "PBE0-D3(BJ)": [-27.9, -25.2, -23.4, -22.2], "r²SCAN-D4": [-28.1, -25.4, -23.6, -22.3], "range": [1.2, 1.0, 0.7, 0.7]}, "ωB97M-V_log10_chance_per_collision": [-19.5, -16.6, -14.7, -13.4], "ωB97M-V_limited_at_300_°C_by": "a saddle", "ωB97M-V_tunnelling_factor_at_the_highest_saddle": [1.0, 1.0, 1.0, 1.0]}, "run_times": ["search over shapes, conformers and spins, with the learned potential OrbMol-v2, 2 runs (27 atoms): 89 to 162 s each on 16 vCPUs (AMD EPYC).", "ωB97X-D3(BJ) relaxations and vibrations, and single points in four functionals, in PySCF, 2 runs (27 atoms): 6,129 to 9,839 s each on 16 vCPUs (AMD EPYC, Intel Xeon).", "search over shapes, conformers and spins, with the learned potential OrbMol-v2, 2 runs (8 atoms): 12 to 16 s each on 4 vCPUs (Intel Xeon).", "ωB97X-D3(BJ) relaxations and vibrations, and single points in four functionals, in PySCF, 2 runs (8 atoms): 60 to 114 s each on 4 vCPUs (AMD EPYC, Intel Xeon).", "search for a reaction's path, with the learned potential OrbMol-v2, 2 runs (35 atoms): 1,078 to 1,750 s each on 16 vCPUs (AMD EPYC, Intel Xeon).", "ωB97X-D3(BJ) saddle search and vibrations, and single points in four functionals, in PySCF (35 atoms): 12,127 s on 32 vCPUs (AMD EPYC)."]}